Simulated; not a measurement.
{"material": "amorphous Ge₂₁Si₁₅Se₆₄", "family": "chalcogenide glasses", "design": {"Ge": 21, "As": 0, "Sb": 0, "Si": 15, "Ga": 0, "chalcogens": {"Se": 100}}, "nominal_atomic_percent": {"Ge": 21, "Si": 15, "Se": 64.0}, "method": "One small cell of this glass, which a learned potential quenched from the melt. r²SCAN-D3 in the DFT code relaxed the atoms without spin, in a cell whose volume the potential had set, and HSE06 was run on the result. A gap lies between a cell's highest filled and lowest empty levels at Γ. The gap without tail states leaves about four orbitals per hundred atoms out of each band. The formation energy is from the elements' crystals, with no correction. The quench is many orders of magnitude faster than any real melt's, and the glass has no hydrogen or pores, so a deposited film may be denser or lighter. This composition may crystallise or unmix when it is really melted. In tests r²SCAN-D3 lowered the potential's resting cells by 20 to 75 meV/atom, so the potential's structures are approximate.", "check_against_measurements": "None of these values has been checked against measurements.", "atoms_in_the_cell": {"Ge": 17, "Se": 52, "Si": 12}, "shows_crystalline_order": false, "formation_energy_ev_per_atom": -0.268, "r2scan_gap_ev": 0.561, "r2scan_gap_without_tail_states_ev": 1.675, "hse06_gap_ev": 0.987, "hse06_gap_without_tail_states_ev": 2.251, "relaxation": {"converged": true, "steps": 13, "energy_change_ev": -1.616, "largest_force_left_ev_per_angstrom": 0.038}, "structure_from_the_learned_potential": {"cubic_cell_side_angstrom": 13.693, "positions_angstrom": {"Ge": [[7.649, 5.015, 12.939], [9.218, 0.188, 3.316], [9.675, 7.95, 0.89], [11.504, 5.31, 8.356], [0.761, 6.283, 9.098], [11.97, 9.11, 8.217], [9.926, 0.417, 13.512], [7.961, 5.784, 3.151], [8.556, 11.293, 9.393], [9.496, 2.775, 0.426], [0.961, 1.237, 12.339], [9.943, 13.601, 11.038], [4.122, 4.819, 3.922], [7.867, 9.583, 4.256], [8.183, 13.658, 6.568], [1.93, 0.312, 2.282], [1.642, 7.231, 3.228]], "Se": [[10.853, 11.687, 9.864], [12.685, 10.385, 6.18], [3.711, 0.703, 7.536], [2.85, 5.161, 8.672], [5.038, 4.038, 6.099], [12.935, 4.845, 10.205], [2.228, 5.968, 5.076], [3.072, 8.845, 8.82], [0.397, 0.154, 5.895], [11.743, 13.475, 1.264], [5.031, 6.871, 11.265], [12.942, 2.721, 13.037], [10.568, 0.011, 6.527], [9.962, 10.194, 0.103], [10.896, 3.303, 2.303], [1.55, 1.895, 10.136], [0.554, 9.419, 13.638], [8.029, 9.123, 10.254], [5.77, 6.934, 3.993], [9.827, 4.311, 12.337], [7.209, 3.338, 0.898], [11.361, 3.503, 6.796], [0.61, 12.593, 12.438], [6.734, 10.01, 2.11], [3.225, 8.959, 2.835], [0.539, 2.165, 2.906], [11.609, 6.806, 0.062], [6.135, 4.794, 11.086], [9.767, 11.332, 3.674], [8.498, 5.156, 5.498], [9.848, 8.65, 6.9], [4.025, 12.743, 10.756], [13.047, 6.848, 7.173], [9.58, 7.808, 3.304], [13.165, 8.193, 3.368], [0.756, 11.916, 2.562], [7.414, 11.537, 7.306], [3.728, 0.392, 3.865], [7.965, 13.218, 1.005], [3.007, 1.135, 0.085], [3.846, 11.187, 0.361], [9.331, 5.813, 9.3], [6.198, 7.37, 7.646], [10.957, 1.828, 9.963], [7.646, 13.088, 10.663], [7.073, 0.204, 4.52], [1.277, 8.269, 10.268], [7.884, 1.966, 7.82], [2.681, 11.173, 6.047], [7.519, 7.238, 0.081], [1.297, 5.998, 1.254], [0.741, 12.034, 9.113]], "Si": [[2.637, 13.426, 5.762], [4.24, 6.908, 9.122], [2.86, 12.716, 12.715], [8.637, 11.119, 1.684], [8.531, 7.773, 8.479], [12.511, 1.933, 1.459], [13.416, 7.66, 1.161], [2.017, 10.355, 1.472], [2.432, 13.622, 9.318], [0.629, 11.773, 6.851], [10.161, 1.847, 7.834], [6.397, 5.812, 5.915]]}}, "structure_relaxed_by_dft": {"cubic_cell_side_angstrom": 13.693, "positions_angstrom": {"Ge": [[7.535, 4.949, 13.013], [9.332, 0.111, 3.594], [9.683, 7.955, 0.863], [11.556, 5.326, 8.585], [0.921, 6.431, 9.006], [12.032, 9.125, 8.285], [10.029, 0.365, 13.631], [8.293, 5.568, 3.123], [8.304, 11.317, 9.549], [9.486, 2.745, 0.326], [1.016, 1.524, 12.176], [9.854, 13.447, 11.217], [4.106, 4.536, 3.765], [7.992, 9.46, 4.283], [8.099, 0.093, 6.728], [1.964, 0.142, 2.123], [1.689, 7.176, 2.943]], "Se": [[10.623, 11.5, 10.069], [12.8, 10.218, 6.234], [3.594, 0.763, 7.547], [2.942, 5.301, 8.313], [5.075, 3.845, 6.007], [13.108, 5.242, 10.417], [2.4, 5.99, 4.814], [3.425, 8.986, 8.827], [0.316, 0.046, 5.864], [11.892, 13.467, 1.231], [5.042, 6.904, 11.167], [13.022, 2.906, 13.095], [10.492, 0.019, 6.702], [9.869, 10.188, 0.079], [10.869, 3.313, 2.172], [1.322, 1.956, 9.874], [0.4, 9.51, 13.534], [7.592, 9.125, 10.227], [5.984, 6.57, 3.76], [9.61, 4.203, 12.157], [7.184, 3.141, 0.846], [11.545, 3.4, 7.208], [0.615, 12.907, 12.505], [6.725, 10.08, 2.218], [3.229, 8.92, 2.492], [0.504, 2.076, 2.994], [11.5, 6.796, 13.593], [5.535, 4.664, 11.741], [9.866, 11.202, 3.699], [8.689, 5.077, 5.579], [9.782, 8.874, 7.056], [3.93, 12.699, 10.623], [12.904, 6.783, 7.212], [9.695, 7.749, 3.252], [13.187, 8.074, 3.212], [0.714, 11.729, 2.841], [7.256, 11.692, 7.461], [3.609, 0.726, 3.975], [8.075, 13.272, 1.19], [3.213, 1.585, 13.12], [3.686, 11.414, 0.319], [9.322, 5.901, 9.386], [6.272, 7.248, 7.428], [11.053, 1.567, 10.219], [7.526, 13.056, 10.972], [7.102, 0.244, 4.632], [1.53, 8.418, 10.122], [7.928, 2.037, 8.105], [2.747, 11.212, 5.979], [7.496, 7.17, 0.164], [1.195, 5.969, 0.937], [0.732, 11.994, 9.109]], "Si": [[2.591, 13.485, 5.711], [4.422, 6.941, 8.986], [2.89, 13.028, 12.63], [8.641, 11.096, 1.762], [8.454, 7.851, 8.529], [12.605, 1.968, 1.488], [13.345, 7.661, 0.979], [1.852, 10.429, 1.422], [2.336, 13.666, 9.279], [0.693, 11.717, 6.849], [10.19, 1.785, 8.13], [6.519, 5.502, 5.7]]}}, "run_times": ["a learned potential's quench at 0.5 K/ps in LAMMPS, 4 melts to a run, 4 runs (400 atoms): 4,343 to 5,666 s each on 4 vCPUs (AMD EPYC, Intel Xeon).", "a learned potential's quench of 6 small cells in LAMMPS (80 atoms): 234 s on 4 vCPUs (AMD EPYC).", "r²SCAN-D3 relaxation, 6 runs (80 to 81 atoms): 121 to 885 s each on 16 vCPUs (AMD EPYC, Intel Xeon).", "r²SCAN-D3 single point, 6 runs (80 to 81 atoms): 10 to 23 s each on 16 vCPUs (AMD EPYC).", "HSE06 single point, 6 runs (80 to 81 atoms): 28 to 57 s each on 16 vCPUs (AMD EPYC, Intel Xeon)."]}